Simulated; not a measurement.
{"formula": "FrY5Te8", "space_group": "C2/m", "property": "Bader charges", "method": {"name": "r²SCAN+rVV10, with Bader's analysis of the density", "program": "our DFT code", "known_error": "In our tests on over 100 crystals, our DFT code's and VASP's mean charges of an element differed by 0.01 e in the median, and by about 0.3 e at most, in perchlorates, where our DFT code's match a calculation with all the electrons."}, "notes": ["Sites are numbered by element in the order of the structure's list, and are given only where an element's atoms differ by 0.05 e or more.", "A Bader charge is not an oxidation state: in a salt it's usually smaller, and in an alloy it also counts how the atoms share the space.", "Our own script averages the atoms' charges, and gives any maximum of the density on a bond between two like atoms of a non-metal or metalloid to those atoms.", "The values leave out spin–orbit coupling.", "The remaining notes are on the crystal's structure and ground state.", "Nearly all the compounds of Fr from which the hull is built are copies of like elements' compounds, so a missing competing phase is likelier than usual.", "The gap in r²SCAN+rVV10 is typically 20 to 30% too narrow, by our tests.", "With spin–orbit coupling a gap in r²SCAN+rVV10 is usually too narrow, so it needn't be nearer the real one than the gap without."], "structure": {"cell": {"a": 22.452, "b": 4.38, "c": 10.753, "beta": 103.56}, "sites": [["Fr", "2a", 0, 0, 0], ["Y", "2d", 0, 0.5, 0.5], ["Y", "4i", 0.1561, 0, 0.4692], ["Y", "4i", 0.2037, 0, 0.8459], ["Te", "4i", 0.0752, 0, 0.6637], ["Te", "4i", 0.2661, 0, 0.3444], ["Te", "4i", 0.3354, 0, -0.0022], ["Te", "4i", 0.4158, 0, 0.6886]], "relaxed_in": "r²SCAN+rVV10", "starting_structure": "a guess, made by putting other elements into another crystal's structure, with its cell estimated from like compounds, by learned potentials and a fit to DFT's volumes"}, "values": {"mean_charges_e": {"Fr": 0.82, "Y": 1.85, "Te": -1.26}, "charges_of_unlike_sites_e": {"Te1": -1.27, "Te2": -1.32, "Te3": -1.22, "Te4": -1.24}, "mean_basin_volumes_Å3": {"Fr": 47.0, "Y": 16.4, "Te": 48.1}}, "ground_state": {"method": "r²SCAN+rVV10", "program": "our DFT code", "energy_above_hull_meV_per_atom": 3, "magnetic_order": "none"}, "run_times": {"this_property": ["Our DFT code, r²SCAN+rVV10 single point with Bader charges (14 atoms, 96 k-points): 35 s on 16 vCPUs (Intel Xeon)."]}}